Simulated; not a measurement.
{"formula": "Ra2CdRuO6", "space_group": "Fm-3m", "property": "altermagnetism and spin splitting", "method": {"name": "r²SCAN", "program": "dft", "known_error": "Its classing of a given order agreed with a second analysis for all 137 antiferromagnets in our tests, so it is as sure as the calculated order and structure."}, "notes": ["These values belong to the calculated collinear order, which may well not be the real one, and another order would have others.", "The values leave out spin–orbit coupling.", "The remaining notes are on the crystal's structure and ground state.", "Nearly all the compounds of Ra from which the hull is built are copies of like elements' compounds, so a missing competing phase is likelier than usual.", "Without a U, r²SCAN can turn an insulating oxide or halide with moments into a metal.", "The magnetic orders were compared without spin–orbit coupling, which is strong on Ru, and can change which is lowest.", "r²SCAN can give a metal moments that are too large, or that the real one lacks, and can choose the wrong order."], "caution": "The crystal's structure or ground state is in some doubt; see the notes after the results.", "values": {"is_altermagnet": false, "largest_spin_moment_within_a_sphere_μB": 1.06}, "structure": {"cell": {"a": 8.399}, "sites": [["Ra", "8c", 0.25, 0.25, 0.25], ["Cd", "4a", 0, 0, 0], ["Ru", "4b", 0.5, 0.5, 0.5], ["O", "24e", 0.2708, 0, 0]], "relaxed_in": "r²SCAN", "starting_structure": "a guess, made by putting other elements into another crystal's structure, with its cell estimated from like compounds, by learned potentials and a fit to DFT's volumes"}, "ground_state": {"method": "r²SCAN", "program": "dft", "energy_above_hull_meV_per_atom": 0, "magnetic_order": "antiferromagnetic", "kind_of_order_is_decided_in_this_method": false}, "notes_on_the_results": {"notes": ["In the calculated order, spins are parallel out to 5.93 Å, and opposed in all of the Ru–Ru pairs at 5.95 Å and in all at 8.40 Å. The real crystal's pattern can be another.", "It isn't an altermagnet, since a translation takes one spin's atoms to the other's, which makes the two spins' bands the same at every k-point. None of the orders that were searched is one.", "The remaining notes are on the crystal's structure and ground state.", "The crystal's relaxation began in space group C2/m with 10 atoms in the primitive cell, and ended within 0.03 Å of the higher symmetry of space group Fm-3m.", "The magnetic order is undecided, since the lowest states are too close to rank with confidence."]}}